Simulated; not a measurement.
{"property": "ideal tensile strength", "host": "GaP", "host_structure": "zinc-blende", "load": "tension along [1 1 1]", "series": ["Ideal strengths of zinc-blende GaP", "The ideal strength of zinc-blende crystals in tension along [1 1 1]"], "definition": "The crystal is stretched along [1 1 1], which is z, with its atoms and the other five stresses relaxed. The x axis is along [1 -1 0]. The ideal strength is the first peak of the true stress against the engineering strain, along a path that keeps the cell's periodicity and the symmetry that the load leaves. It is an upper bound for a crystal with no defects, and real ones usually fail far below it.", "method": "r²SCAN, PBEsol and RPBE each relaxed the crystal and followed its own path, in VASP 6.6.1 (a patched build), in a cell of 2 atoms with 5,832 k-points and Gaussian smearing of 0.1 eV. All values are from plane waves to 600 eV and the PAW datasets Ga_h and P_h. Stresses were corrected for the basis's Pulay stress. An optimiser of ours relaxed whatever the load's symmetry leaves free, until what was left should change the stress by about 1% or 0.02 GPa, though a point, even the peak, can be some 6% high where the crystal is about to give way. The highest point was then nudged, within that symmetry, and relaxed again more tightly. A fall of under 2% or 0.03 GPa isn't counted as a peak. The peak is the highest calculated point, so its strain can be off by half a step, and its stress can be about 2% low. HSE06 is a single point at r²SCAN's peak, on 125 k-points. Its stress is the slope of its energy along that path, with r²SCAN's change to the finer mesh added, so it only estimates its own peak. The runs had no spin. r²SCAN's path was tested near its highest stress, and further back if it was unstable there. The test took the phonons by finite displacements (Phonopy), at the 16 wavevectors of a supercell of 32 atoms with 54 k-points, and long waves in every direction from the elastic constants under that stress. It misses instabilities at other wavevectors, and any that has healed by that strain. Wavevectors are in the conventional cell's reciprocal vectors. Gaps are those on the k-mesh. There is no spin–orbit coupling, zero-point motion or temperature.", "known_errors": "On the cases calculated so far, the main method missed its check against published measurements, most of them taken from abstracts or at second hand: the limit in tension should be at least the strength of the best whiskers, nanowires and sheets, and was 2.4 times that at the median of 31 axes. But it was over 10% below in 5, mostly fcc metals along [1 1 0], whose measurements are themselves doubtful. Over all, the order was right in 84% of the pairs whose measurements differ by over 30%. In a sample of cases, a finer k-mesh with less smearing moved most peaks by under 1%, but several metals' by up to 7%. Where a curve pauses, the mesh can also decide whether that pause counts as the first peak, and so change the value severalfold. Single points in a second code, our DFT code, on the same structures gave most peak stresses within 2%, and all over 1 GPa within 6%. Where PBEsol's peak was estimated in the same way as HSE06's, as a test, it missed that functional's own by 1% at the median, but by over 10% in a few cases.", "peak_stress_GPa": {"r2SCAN": 16.3, "PBEsol": 16.1, "RPBE": 12.5, "HSE06": 16.4}, "agreement": "The methods span 3.9 GPa, or 25% of their mean size.", "strain_at_the_peak_percent": {"r2SCAN": 15.0, "PBEsol": 16.0, "RPBE": 14.2}, "how_the_path_ends": {"r2SCAN, PBEsol and RPBE": "The stress passes through a smooth peak."}, "earlier_instability": "In r²SCAN no tested phonon or long wave is clearly unstable at a strain of 15.0%, where the stress is 100% of its highest.", "peak_stress_over_modulus_under_this_load_r2SCAN": 0.094, "unstrained_crystal": {"space_group": "F-43m (216)", "conventional_cell_to_which_the_indices_refer": {"r2SCAN": {"a_ang": 5.452}, "PBEsol": {"a_ang": 5.441}, "RPBE": {"a_ang": 5.555}}, "modulus_under_this_load_from_the_elastic_constants_r2SCAN_GPa": 173, "the_same_from_a_parabola_through_the_path's_first_three_points_r2SCAN_GPa": 170, "structure_r2SCAN": {"cell_ang": [[-1.928, -1.113, 3.148], [1.928, -1.113, 3.148], [0.0, 2.226, 3.148]], "atoms_ang": ["Ga 0.000 0.000 0.000", "P 0.000 0.000 2.361"]}}, "path_r2SCAN": {"columns": ["strain_percent", "stress_GPa", "energy_meV_per_atom", "volume_change_percent", "strain_along_x_percent", "strain_along_y_percent", "the_Ga–P_bond_that_stretches_most_ang", "gap_eV"], "rows": ["0.0 | 0.0 | 0.0 | 0.0 | 0.0 | 0.0 | 2.361 | 1.85", "1.0 | 1.68 | 1.1 | 0.7 | -0.2 | -0.2 | 2.375 | 1.82", "2.5 | 4.14 | 6.6 | 1.7 | -0.4 | -0.4 | 2.398 | 1.76", "5.0 | 7.94 | 25.6 | 3.5 | -0.7 | -0.7 | 2.442 | 1.57", "7.5 | 11.2 | 55.6 | 5.3 | -1.0 | -1.0 | 2.492 | 1.31", "10.0 | 13.9 | 94.4 | 7.4 | -1.2 | -1.2 | 2.551 | 0.96", "12.5 | 15.6 | 140.0 | 9.6 | -1.3 | -1.3 | 2.623 | 0.68", "15.0 | 16.3 | 189.5 | 11.9 | -1.4 | -1.4 | 2.71 | 0.53", "17.5 | 15.9 | 239.3 | 14.4 | -1.3 | -1.3 | 2.811 | 0.54"]}, "tests_of_stability_r2SCAN": {"columns": ["strain_percent", "lowest_phonon", "stiffness_of_the_softest_long_wave_GPa"], "rows": ["15.0 | 2.40 THz at q = (0, 0.5, -0.5) | 6.8"]}, "path_PBEsol_strain_percent_and_stress_GPa": "0.0 -0.01; 1.0 1.56; 2.5 3.89; 5.0 7.44; 7.5 10.6; 10.0 13.2; 12.5 15.0; 15.0 16.0; 16.0 16.1; 17.5 15.9; 20.0 14.6", "path_RPBE_strain_percent_and_stress_GPa": "0.0 -0.02; 1.0 1.42; 2.5 3.47; 5.0 6.58; 7.5 9.18; 10.0 11.1; 12.5 12.3; 14.2 12.5; 15.0 12.5; 16.2 12.1; 17.5 11.6", "at_the_highest_stress_r2SCAN": {"space_group": "R3m (160)", "stresses_xx_yy_zz_yz_xz_xy_GPa_tension_positive": [0.0, 0.0, 16.3, 0.0, 0.0, 0.0], "bonds_in_the_cell_with_their_lengths_unstrained_and_here_ang": ["1 Ga–P: 2.36 to 2.71", "3 Ga–P: 2.36 to 2.38"], "structure": {"cell_ang": [[-1.902, -1.098, 3.62], [1.902, -1.098, 3.62], [0.0, 2.196, 3.62]], "atoms_ang": ["Ga 0.000 0.000 0.003", "P 0.000 0.000 2.712"]}}, "gaps_there_on_HSE06's_mesh_eV": {"HSE06": 0.93, "r2SCAN": 0.52}, "run_times": ["r²SCAN relaxation of the crystal, in VASP (2 atoms): 172 s on 16 vCPUs (AMD EPYC).", "r²SCAN relaxations along the path, in VASP (2 atoms): 1,043 s on 16 vCPUs (Intel Xeon).", "HSE06 single point at the peak, in VASP (2 atoms): 88 s on 32 vCPUs (AMD EPYC).", "r²SCAN single point at the peak, in VASP (2 atoms): 28 s on 16 vCPUs (Intel Xeon).", "r²SCAN phonons and stiffness of the unstrained crystal, in VASP (32 atoms): 3,391 s on 32 vCPUs (AMD EPYC).", "r²SCAN phonons and stiffness of the strained crystal, in VASP (32 atoms): 10,488 s on 32 vCPUs (AMD EPYC).", "PBEsol relaxation of the crystal, in VASP (2 atoms): 17 s on 16 vCPUs (AMD EPYC).", "PBEsol relaxations along the path, in VASP (2 atoms): 360 s on 16 vCPUs (AMD EPYC).", "RPBE relaxation of the crystal, in VASP (2 atoms): 32 s on 16 vCPUs (AMD EPYC).", "RPBE relaxations along the path, in VASP (2 atoms): 411 s on 16 vCPUs (Intel Xeon)."]}